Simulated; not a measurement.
{"reaction": "Mo((CH3)3CN)2(N(CH3)2)2 + CH3 → Mo((CH3)3CN)2(CH3NCH2)(N(CH3)2) + CH4", "what": "Abstraction in the gas: CH3 takes H from C.", "abbreviations": {"(CH3)3CN": "tert-butylimido, bound by N"}, "about": "One reaction of two uncharged molecules in the gas. The first is a precursor for atomic layer or chemical vapour deposition, a fragment of one or the product of its earlier exchanges, and the other a co-reactant, etchant, by-product or radical that it may meet. Such reactions run where doses overlap, and are only analogues of those on a surface. The reaction was listed by rule, so the same pair may react faster in another way, and its molecules may never have been made. Each is taken as a monomer, though some, such as BH3 and many of Al's, dimerise. Formulas show which atoms are joined, and no multiple bonds.", "method": {"program": "PySCF 2.15.1, in Gaussian basis sets with density fitting. Elements beyond Kr have scalar-relativistic core potentials, and lighter ones no relativity.", "search": "The learned potential OrbMol-v2 searched each molecule's shapes, conformers and spins. It sought the path from random guesses with the bonds half made, and by drawing the free molecules together, and followed each saddle down on both sides. Isomers of one complex are taken to interconvert freely.", "structures": "The lowest few forms of each molecule and the lowest path's saddles were relaxed in ωB97X-D3(BJ), in def2-TZVP with def2-SVP on C and H. So were that path's intermediates, and the reactants' complex and the deepest one where the potential binds them by over 34 kJ/mol, in one whole spin. That functional also gave the harmonic vibrations (by finite differences), the dipoles, the Mayer bond orders and the Hirshfeld charges, whose free atoms are spherical, spin-restricted Hartree–Fock ones.", "energies": "Single points on those structures in def2-TZVPD, with no counterpoise correction. ωB97M-V is the main method, and each molecule has the spin that is lowest in it. Open shells are unrestricted, and so is a singlet saddle, pair's complex or molecule with a partly filled d shell, where ωB97X-D3(BJ) finds that lower. Those states were tested for stability only in that functional, from which the others start. The d⁰ molecules of Cr, Ru and Os were tested too, unless a doubt says otherwise, but are taken as open shells only where all four functionals prefer that by 8 kJ/mol or more, since exact exchange favours it. Other singlet molecules are restricted and untested. r²SCAN has no exact exchange, and usually puts barriers too low. Spin–orbit coupling is left out, but for the levels of free O, OH and halogen atoms, which are from separate first-order PBE0 runs in our DFT code.", "thermal_terms": "Ideal gases at 1 bar, of rigid rotors with unscaled harmonic vibrations, each in one conformer. The entropy of modes under about 100 cm⁻¹ is damped by Grimme's formula. All the methods share these terms.", "rates": "Transition-state theory from the free reactants over each saddle, with Eckart's tunnelling. That is in series with their meeting, as hard spheres 5 Å across, and with the products' parting, by detailed balance with such a meeting (or for a single product, with its falling apart at kT/h). They're forward rates, in the limit of high pressure, with any complex in a steady state. An error of 10 kJ/mol changes one eightfold at 300 °C. The shared entropies' error can be tenfold too, and isn't in the spread."}, "known_errors": ["Against measurements on small molecules, ωB97M-V missed three of our five marks. Its reaction enthalpies are off by 7 kJ/mol on average (8%) in 27 cases with no transition metal, which passed, and by 20 (24%) in 14 with one, which missed. Its 16 rates of abstraction are off threefold on average, which passed. Its 12 other rates are off twentyfold, and their changes between like cases by 106%, which missed. The worst are its only two of transition metals: Ti(NMe2)4 with NH3 is ten million times too slow, for no known reason, and Fe(CO)4 with H2, which changes spin, 20,000 times too fast. Its 20 activation energies are off by 7 kJ/mol (42%), which missed. In that order CCSD(T), which lacks that Ti case, is off by 6%, 16%, elevenfold, eightfold and 21%. Four more cases have no calculated rate. Nearly all the rates are of silanes and germanes, and none is of Mo, W, Ru, Rh or Ir, nor of an exchange between centres, a silylation, an addition to an oxo or a transfer of O.", "In 47 random cases with a rate, most of them small, a separate search from other random starts gave one over ten times higher in 1 (2%), by 300,000 times, and over ten times lower in 2.", "DFT refines only the potential's lowest saddle for a stage, unless that fails. "], "molecules": {"Mo((CH3)3CN)2(N(CH3)2)2": {"spin": "singlet", "reacting_bonds": ["C–H 1.10 Å, order 0.95"], "charges_e": ["Mo +0.76", "C -0.07"], "dipole_D": 0.44, "symmetry_number": 2}, "CH3": {"spin": "doublet", "dipole_D": 0.0, "symmetry_number": 6}, "Mo((CH3)3CN)2(CH3NCH2)(N(CH3)2)": {"spin": "doublet", "charges_e": ["Mo +0.75"], "dipole_D": 0.85, "symmetry_number": 1}, "CH4": {"spin": "singlet", "reacting_bonds": ["C–H 1.10 Å, order 1.00"], "dipole_D": 0.0, "symmetry_number": 12}}, "reaction_enthalpy_at_298_K_kJ_mol": {"ωB97M-V": -70.8, "PW6B95-D3(BJ)": -79.7, "PBE0-D3(BJ)": -72.5, "r²SCAN-D4": -71.5, "range": "8.9 kJ/mol, 12% of their mean size", "signs": "agree"}, "of_which_zero_point_kJ_mol": 2.7, "reaction_entropy_at_298_K_J_mol_K": 0.4, "ωB97M-V_reaction_free_energy_at_1_bar_kJ_mol": {"100 °C": -70.9, "200 °C": -70.9, "300 °C": -70.8, "400 °C": -70.8}, "paths": [{"whole_spin": "doublet", "tries": 224, "path": "The lowest found. A lower one may exist.", "stages": [{"saddle_between": "the reactants' complex and the products' complex, by descents on the potential, whose saddle is like this one", "imaginary_mode_cm-1": "1445i", "enthalpy_over_the_free_reactants_at_298_K_kJ_mol": {"ωB97M-V": 30.6, "PW6B95-D3(BJ)": 17.6, "PBE0-D3(BJ)": 13.8, "r²SCAN-D4": 13.1, "range": "17.5 kJ/mol, 93% of their mean size", "signs": "agree"}, "of_which_zero_point_kJ_mol": -1.1, "entropy_at_298_K_J_mol_K": -147.0, "parting": ["C–H 1.27 Å, order 0.62"], "forming": ["C–H 1.47 Å, order 0.42"], "charge_on_the_first_reactants_atoms_e": 0.05, "spin_on_them": 0.44, "structure_Å": "Mo 0.00 0.00 0.00; C -2.31 2.74 -1.89; H -2.51 3.70 -2.39; H -2.91 2.68 -0.97; H -2.62 1.93 -2.56; C -0.81 2.61 -1.55; C 0.04 2.65 -2.83; H 1.10 2.53 -2.58; H -0.25 1.84 -3.50; H -0.10 3.61 -3.35; C -0.39 3.73 -0.59; H 0.67 3.64 -0.34; H -0.57 4.72 -1.04; H -0.97 3.66 0.35; N -0.62 1.32 -0.92; C 3.19 1.92 0.72; H 3.69 1.17 0.08; H 2.59 2.58 0.07; H 3.96 2.53 1.22; C 2.29 1.22 1.75; C 3.13 0.28 2.63; H 3.89 0.85 3.19; H 2.48 -0.24 3.35; H 3.63 -0.48 2.01; C 1.55 2.25 2.62; H 0.89 1.74 3.33; H 2.27 2.87 3.18; H 0.94 2.91 1.99; N 1.31 0.42 1.05; C -0.03 -1.65 -2.46; H -0.98 -1.09 -2.51; H 0.58 -1.37 -3.34; H -0.28 -2.73 -2.56; N 0.66 -1.38 -1.22; C 1.91 -2.10 -1.10; H 1.75 -3.19 -1.14; H 2.60 -1.84 -1.93; H 2.41 -1.85 -0.16; C -2.83 -0.11 1.01; H -2.89 0.94 1.70; H -3.09 0.20 0.00; H -3.59 -0.79 1.43; N -1.51 -0.64 1.10; C -1.23 -1.32 2.36; H -0.22 -1.74 2.36; H -1.94 -2.15 2.51; H -1.32 -0.63 3.22; C -2.71 2.20 2.45; H -3.19 2.97 1.83; H -1.62 2.27 2.50; H -3.20 2.05 3.42"}], "lowest_complexes_found": [{"what": "the reactants' complex", "enthalpy_over_the_free_reactants_at_298_K_kJ_mol": {"ωB97M-V": -9.3, "PW6B95-D3(BJ)": -9.9, "PBE0-D3(BJ)": -10.0, "r²SCAN-D4": -8.4, "range": "1.6 kJ/mol, 17% of their mean size", "signs": "agree"}, "entropy_at_298_K_J_mol_K": -114.6, "parting": ["C–H 1.11 Å, order 0.95"], "forming": ["C–H 3.13 Å, order 0.00"], "charge_on_the_first_reactants_atoms_e": 0.0, "spin_on_them": 0.04}]}], "rates": {"°C": [100, 200, 300, 400], "log10_rate_constant_cm3_per_molecule_and_s": {"ωB97M-V": [-17.8, -17.0, -16.4, -16.0], "PW6B95-D3(BJ)": [-16.1, -15.6, -15.2, -15.0], "PBE0-D3(BJ)": [-15.6, -15.2, -14.9, -14.7], "r²SCAN-D4": [-15.5, -15.1, -14.8, -14.6], "range": [2.3, 1.9, 1.6, 1.4]}, "ωB97M-V_log10_chance_per_collision": [-8.6, -7.8, -7.3, -6.9], "ωB97M-V_limited_at_300_°C_by": "a saddle", "ωB97M-V_tunnelling_factor_at_the_highest_saddle": [4.2, 2.4, 1.8, 1.5]}, "run_times": ["search over shapes, conformers and spins, with the learned potential OrbMol-v2, 2 runs (46 to 47 atoms): 369 to 395 s each on 16 vCPUs (AMD EPYC).", "ωB97X-D3(BJ) relaxations and vibrations, and single points in four functionals, in PySCF, 2 runs (46 to 47 atoms): 9,578 to 13,246 s each on 32 vCPUs (AMD EPYC, Intel Xeon).", "search over shapes, conformers and spins, with the learned potential OrbMol-v2, 2 runs (4 to 5 atoms): 9 to 13 s each on 4 vCPUs (AMD EPYC, Intel Xeon).", "ωB97X-D3(BJ) relaxations and vibrations, and single points in four functionals, in PySCF, 2 runs (4 to 5 atoms): 15 to 17 s each on 4 vCPUs (AMD EPYC).", "search for a reaction's path, with the learned potential OrbMol-v2 (51 atoms): 4,080 s on 16 vCPUs (AMD EPYC).", "ωB97X-D3(BJ) saddle search and vibrations, and single points in four functionals, in PySCF (51 atoms): 19,430 s on 32 vCPUs (AMD EPYC).", "ωB97X-D3(BJ) relaxation of a complex, its vibrations, and single points in four functionals, in PySCF (51 atoms): 19,836 s on 32 vCPUs (AMD EPYC).", "search for a reaction's path, with the learned potential OrbMol-v2 (51 atoms): 1,352 s on 32 vCPUs (Intel Xeon)."]}